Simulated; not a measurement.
{"property": "wetting of a surface by a metal: the energies of its first pseudomorphic layers", "metal": "V", "substrate": "Ru(0001)", "series": ["Whole layers on Ru(0001), by the metal", "Whole layers of V, by the substrate"], "slab": "The slab was cut from the bulk crystal, and its lowest 2 atoms are held. Its cell has 8 atoms.", "method": "Plane-wave PAW DFT, with a dipole correction, a 18×18 k-mesh and 0.15 eV of Gaussian smearing, from which the energies are extrapolated to none. r²SCAN+rVV10 (cutoff 450 eV) chose the structures. PBEsol (420 eV), rev-vdW-DF2 (420 eV) and RPBE (420 eV) relaxed those again wherever they give a value, with no wider search. Each of these has its own lattice constant, with r²SCAN+rVV10's c/a. In the DFT code each final energy had a search for lower electronic states with collinear spins, which doesn't try every magnetic order. There is no spin–orbit, zero-point or thermal term, and no vibrations were calculated. The free atom is in each method's lowest state, which needn't be the real atom's.", "search": "Each layer has one atom in the face's smallest cell. It was relaxed from each deep hollow of the best stack so far. The stacks of two and three were also built whole on the clean slab, with each layer in either of its two deepest places, and relaxed. Each method then relaxed the best again from a shifted start with no symmetry, while the other places may be saddles. The buried layer began as the first, with its atom and the substrate's top one swapped. The face's smallest cell allows nothing with a longer period, such as a slightly denser or looser layer, a dislocation, a ripple, or an alloy or antiferromagnetic order within a layer, any of which could lie lower. The clean face is unreconstructed too, which favours wetting where the real one reconstructs.", "definitions": "A layer's energy is the best stack's with it less the best without it, for each atom, over the unstrained bulk metal. If the first is negative, a whole layer is lower than large islands on this bare surface, so the metal wets it in equilibrium. If it's positive, this pseudomorphic layer alone doesn't wet.", "known_errors": "This method missed our own mark against measurements. In r²SCAN+rVV10 the first layer's sign gave the observed growth in 29 of 35 pairs, and wrongly said 'wets' in 1 and 'does not wet' in 5, while guessing that metals alone are wetted gets 29. Most of the latter misses are cobalt's. Real growth needn't be in equilibrium, and no nitride or carbide was among those pairs. On twelve of their own faces, metals' layers, which should be zero, were within 0.04 eV of it (about 1% of their cohesive energies). The smallest cell can hold a layer that isn't stable. ", "doubts": ["Some of these results are doubtful; see the notes after them."], "layers'_energies_over_the_bulk_metal_eV": {"layer 1": {"r²SCAN+rVV10": -0.01, "PBEsol": 0.09, "rev-vdW-DF2": 0.07, "RPBE": 0.09}, "layer 2": {"r²SCAN+rVV10": -0.1, "PBEsol": -0.14, "rev-vdW-DF2": -0.15, "RPBE": -0.11}, "layer 3": {"r²SCAN+rVV10": 0.08, "PBEsol": 0.09, "rev-vdW-DF2": 0.08, "RPBE": 0.08}}, "agreement_on_the_sign": {"layer 1": "too close to tell, as a value is within 0.04 eV of zero", "layer 2": "all 4 methods agree", "layer 3": "all 4 methods agree"}, "first_layer's_change_of_the_surface_energy_J_per_m2": {"r²SCAN+rVV10": -0.02, "PBEsol": 0.22, "rev-vdW-DF2": 0.18, "RPBE": 0.22}, "first_layer's_binding_against_free_atoms_eV": {"r²SCAN+rVV10": 4.92, "PBEsol": 5.89, "rev-vdW-DF2": 5.49, "RPBE": 4.74}, "first_layer_buried_under_the_substrate's_top_layer_over_lying_on_it_eV": {"r²SCAN+rVV10": -0.5, "PBEsol": -0.5, "rev-vdW-DF2": -0.52, "RPBE": -0.54}, "free_atom's_unpaired_electrons": {"r²SCAN+rVV10": 5.0, "PBEsol": 5.0, "rev-vdW-DF2": 5.0, "RPBE": 5.0}, "bulk_metal_cohesive_energy_eV": {"r²SCAN+rVV10": 4.91, "PBEsol": 5.97, "rev-vdW-DF2": 5.56, "RPBE": 4.83}, "in_r²SCAN+rVV10": {"surface_cell_ang": [[2.697, 0.0], [1.348, 2.335]], "bulk_metal": "bcc, with a = 2.975 Å", "principal_strains_of_the_layers_percent": {"against its own bcc (110)": [11.0, -9.4], "against fcc (111) at the same volume per atom": [1.7, 1.7]}, "clean_slab": {"work_function_eV": 5.11}, "with 1 layer": {"neighbours_beneath_from_the_first_layer_up": ["3 Ru at 2.56 Å, and straight above Ru at a depth of 4.21 Å"], "top_layer's_other_places_over_this_one_eV": {"2 Ru at 2.58 Å and 1 Ru at 2.59 Å": 0.08}, "bader_charges_from_the_first_layer_up_e": [0.4], "Hirshfeld_moments_from_the_first_layer_up_muB": [1.81], "top_layer's_d_band_centre_within_-10_to_8_eV_of_the_Fermi_level_eV": 0.47, "work_function_eV": 4.42, "atoms_ang": ["Ru 0.000 0.000 2.000", "Ru 2.697 1.557 4.127", "Ru 0.000 0.000 6.240", "Ru 2.697 1.558 8.380", "Ru 0.000 0.001 10.516", "Ru 2.697 1.559 12.634", "Ru 0.000 0.002 14.742", "Ru 2.697 1.560 16.925", "V 4.045 2.337 18.954"]}, "with 2 layers": {"neighbours_beneath_from_the_first_layer_up": ["2 Ru at 2.54 Å and 1 Ru at 2.88 Å", "2 V at 2.42 Å"], "bader_charges_from_the_first_layer_up_e": [0.47, -0.07], "Hirshfeld_moments_from_the_first_layer_up_muB": [0.2, -1.16], "top_layer's_d_band_centre_within_-10_to_8_eV_of_the_Fermi_level_eV": 0.66, "work_function_eV": 4.51, "atoms_ang": ["Ru 0.000 0.000 2.000", "Ru 2.697 1.557 4.127", "Ru 0.000 -0.002 6.242", "Ru 2.697 1.554 8.381", "Ru 0.000 -0.003 10.510", "Ru 2.697 1.556 12.637", "Ru 0.000 0.013 14.755", "Ru 2.697 1.569 16.893", "V 4.045 1.946 19.007", "V 5.393 2.006 21.012"]}, "with 3 layers": {"neighbours_beneath_from_the_first_layer_up": ["2 Ru at 2.50 Å", "2 V at 2.48 Å", "2 V at 2.44 Å, and straight above V at a depth of 4.12 Å"], "bader_charges_from_the_first_layer_up_e": [0.36, 0.13, -0.09], "Hirshfeld_moments_from_the_first_layer_up_muB": [-0.04, 0.13, -1.18], "top_layer's_d_band_centre_within_-10_to_8_eV_of_the_Fermi_level_eV": 0.69, "work_function_eV": 4.56, "atoms_ang": ["Ru 0.000 0.000 2.000", "Ru 2.697 1.557 4.127", "Ru 0.000 -0.001 6.242", "Ru 2.697 1.558 8.381", "Ru 0.000 0.002 10.510", "Ru 2.697 1.562 12.636", "Ru 0.000 0.020 14.752", "Ru 2.697 1.577 16.898", "V 4.045 1.743 19.002", "V 5.393 1.795 21.088", "V 6.742 1.806 23.122"]}, "with the buried layer": {"top_atoms_ang": ["Ru 2.697 1.558 12.626", "Ru 0.000 0.001 14.750", "V 2.697 1.559 16.898", "Ru 4.045 2.338 18.816"]}}, "notes_on_the_results": {"doubts": ["The program questioned the state or energy of the free atom in PBEsol (fractionally_occupied_shell) and the free atom in rev-vdW-DF2 (fractionally_occupied_shell).", "With the buried layer, a layer moved from r²SCAN+rVV10's structure by 0.3 Å in PBEsol, 0.3 Å in rev-vdW-DF2 and 0.6 Å in RPBE, so that energy is of another structure, which also affects any that is counted from it."]}, "run_times": ["r²SCAN+rVV10 relaxation of a bulk metal in the DFT code, 2 runs (1 to 2 atoms): 10 to 12 s each on 8 vCPUs (AMD EPYC).", "r²SCAN+rVV10 relaxation of a clean slab (8 atoms): 75 s on 16 vCPUs (AMD EPYC).", "r²SCAN+rVV10 relaxation of whole layers, with the search for lower states, in the DFT code, 27 runs (9 to 11 atoms): 205 to 3,211 s each on 8 vCPUs (AMD EPYC, AMD EPYC 9755, Intel Xeon).", "r²SCAN+rVV10 relaxation of whole layers from a shifted start, with no symmetry, in the DFT code, 8 runs (9 to 11 atoms): 176 to 334 s each on 8 vCPUs (AMD EPYC).", "PBEsol relaxation of a bulk metal in the DFT code, 2 runs (1 to 2 atoms): 8 to 11 s each on 8 vCPUs (AMD EPYC).", "PBEsol relaxation of a clean slab (8 atoms): 5 s on 16 vCPUs (AMD EPYC).", "PBEsol relaxation of whole layers, with the search for lower states, in the DFT code, 5 runs (9 to 11 atoms): 152 to 417 s each on 8 vCPUs (AMD EPYC).", "PBEsol relaxation of whole layers from a shifted start, with no symmetry, in the DFT code, 4 runs (9 to 11 atoms): 79 to 110 s each on 8 vCPUs (AMD EPYC, Intel Xeon).", "rev-vdW-DF2 relaxation of a bulk metal in the DFT code, 2 runs (1 to 2 atoms): 9 to 11 s each on 8 vCPUs (AMD EPYC).", "rev-vdW-DF2 relaxation of a clean slab (8 atoms): 6 s on 16 vCPUs (AMD EPYC).", "rev-vdW-DF2 relaxation of whole layers, with the search for lower states, in the DFT code, 5 runs (9 to 11 atoms): 110 to 352 s each on 8 vCPUs (AMD EPYC).", "rev-vdW-DF2 relaxation of whole layers from a shifted start, with no symmetry, in the DFT code, 4 runs (9 to 11 atoms): 89 to 131 s each on 8 vCPUs (AMD EPYC).", "RPBE relaxation of a bulk metal in the DFT code, 2 runs (1 to 2 atoms): 8 to 10 s each on 8 vCPUs (AMD EPYC).", "RPBE relaxation of a clean slab (8 atoms): 5 s on 16 vCPUs (AMD EPYC).", "RPBE relaxation of whole layers, with the search for lower states, in the DFT code, 4 runs (9 to 11 atoms): 133 to 319 s each on 8 vCPUs (AMD EPYC).", "RPBE relaxation of whole layers from a shifted start, with no symmetry, in the DFT code, 4 runs (9 to 11 atoms): 66 to 160 s each on 8 vCPUs (AMD EPYC).", "r²SCAN+rVV10 single point of a clean slab, with the search for lower states, in the DFT code (8 atoms): 68 s on 16 vCPUs (AMD EPYC).", "r²SCAN+rVV10 states of a free atom in the DFT code (1 atoms): 68 s on 8 vCPUs (AMD EPYC).", "PBEsol single point of a clean slab, with the search for lower states, in the DFT code (8 atoms): 31 s on 16 vCPUs (AMD EPYC).", "PBEsol states of a free atom in the DFT code (1 atoms): 22 s on 8 vCPUs (AMD EPYC).", "rev-vdW-DF2 single point of a clean slab, with the search for lower states, in the DFT code (8 atoms): 32 s on 16 vCPUs (AMD EPYC).", "rev-vdW-DF2 states of a free atom in the DFT code (1 atoms): 48 s on 8 vCPUs (AMD EPYC).", "RPBE single point of a clean slab, with the search for lower states, in the DFT code (8 atoms): 35 s on 16 vCPUs (AMD EPYC).", "RPBE states of a free atom in the DFT code (1 atoms): 31 s on 8 vCPUs (AMD EPYC)."]}